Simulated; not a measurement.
{"series": "Wet etching of Si(SiH₃)₂(OH)–SiH₃ by OH⁻", "what_changes": "the number of explicit waters", "about": "These values are gathered from the members' own records, and the series may have further members that aren't given here. A pair of members is compared in the methods that have both. The methods disagree on it if two put it in opposite orders, each by more than any stated margin, and it's otherwise too close to tell if one is within that margin. Signs are counted likewise. A percentage is null where the mean size is within the margin. Agreement between methods doesn't show that they're right.", "quantities": [{"quantity": "the free-energy barrier at 25 °C, in kJ/mol, as the largest rise from the separate reactants, their complex or an intermediate", "methods_and_checks": ["Each cluster is a free molecule, whose name gives the bond that breaks after a dash, or as atoms 1 and 2 of its SMILES, and one step's rate isn't a film's etch rate. The functionals' values are def2-TZVPD single points by PySCF 2.15.1, in SMD water unless another continuum is named, on B3LYP-D4's structures, which a learned potential proposed, and with B3LYP-D4's vibrations. Any CCSD(T) is Psi4 1.11's DLPNO, with MP2's correction to the basis limit and ωB97M-V's solvation. The separate reactants are the cluster alone, and the etchant with its waters, each at 1 mol/L but for water, which is pure. Every method's barrier is along the path whose top is the lowest found by ωB97M-V, though it may start from a minimum beside that path, and every method's highest free energy is on that same path, which needn't be the lowest by the other methods. These calculations missed their check against measurements. ωB97M-V's barriers are 13 kJ/mol (17%) off on average for molecules in water, and order 49 of 53 clearly different pairs rightly, but its differences are about as far off as the measured ones are large. Against films' etch rates it's 27 kJ/mol (30%) off for Si, Ge and their compounds, and 44 (54%) too low for metals' oxides. It orders only 24 of 35 clear pairs of films rightly, and wrongly makes nitride faster than silica in dilute HF, and Ge slower than Si in H₂O₂.", {"for": ["no further water molecules", "1 further water molecule"], "about": "The continuum alone hydrates a small ion too weakly, so with few waters the separate reactants lie too high, by tens of kJ/mol where there are none, and the levels above them are too low. The barrier can still be much higher, with so little water to carry a proton or hydrate the group that leaves."}, "Water's own path also runs in such a bath, so a barrier above water's doesn't mean that this etchant slows the step."], "members": [{"member": "no further water molecules", "note": "Associative.", "ωB97M-V": 58.1, "PBE0-D3(BJ)": 66.7, "r²SCAN-D4": 65.8, "LC-ωPBE-D3(BJ)": 62.3, "CCSD(T)": 66.3, "ωB97M-V in C-PCM": 56.3}, {"member": "1 further water molecule", "note": "Associative.", "ωB97M-V": 55.9, "PBE0-D3(BJ)": 63.8, "r²SCAN-D4": 62.4, "LC-ωPBE-D3(BJ)": 59.6, "CCSD(T)": 64.5, "ωB97M-V in C-PCM": 55.9}, {"member": "2 further water molecules", "note": "Associative.", "ωB97M-V": 54.5, "PBE0-D3(BJ)": 62.4, "r²SCAN-D4": 60.0, "LC-ωPBE-D3(BJ)": 60.6, "CCSD(T)": 64.0, "ωB97M-V in C-PCM": 54.6}, {"member": "3 further water molecules", "note": "Associative.", "ωB97M-V": 49.0, "PBE0-D3(BJ)": 56.6, "r²SCAN-D4": 54.0, "LC-ωPBE-D3(BJ)": 59.7, "CCSD(T)": 61.8, "ωB97M-V in C-PCM": 52.5}, {"member": "4 further water molecules", "note": "Associative.", "ωB97M-V": 38.9, "PBE0-D3(BJ)": 53.6, "r²SCAN-D4": 56.5, "LC-ωPBE-D3(BJ)": 56.0, "ωB97M-V in C-PCM": 44.7}, {"member": "6 further water molecules", "note": "Associative.", "ωB97M-V": 45.5, "PBE0-D3(BJ)": 56.4, "r²SCAN-D4": 58.0, "LC-ωPBE-D3(BJ)": 56.6, "ωB97M-V in C-PCM": 45.8}], "agreement": {"margin": 4.0, "all methods": {"on_each_member's_sign": {"agree": 6, "disagree": 0}, "on_each_pair's_order": {"agree": 2, "disagree": 0, "too_close_to_tell": 13}}, "PBE0-D3(BJ) against ωB97M-V": {"on_each_member's_sign": {"agree": 6, "disagree": 0}, "on_each_pair's_order": {"agree": 9, "disagree": 0, "too_close_to_tell": 6}, "mean_difference": 9.6, "mean_absolute_difference_as_percent_of_the_mean_size": 19.1, "mean_absolute_difference_in_changes_between_members_as_percent_of_their_mean_size": 34.1}, "r²SCAN-D4 against ωB97M-V": {"on_each_member's_sign": {"agree": 6, "disagree": 0}, "on_each_pair's_order": {"agree": 7, "disagree": 0, "too_close_to_tell": 8}, "mean_difference": 9.13, "mean_absolute_difference_as_percent_of_the_mean_size": 18.2, "mean_absolute_difference_in_changes_between_members_as_percent_of_their_mean_size": 64.2}, "LC-ωPBE-D3(BJ) against ωB97M-V": {"on_each_member's_sign": {"agree": 6, "disagree": 0}, "on_each_pair's_order": {"agree": 3, "disagree": 0, "too_close_to_tell": 12}, "mean_difference": 8.82, "mean_absolute_difference_as_percent_of_the_mean_size": 17.5, "mean_absolute_difference_in_changes_between_members_as_percent_of_their_mean_size": 69.6}, "ωB97M-V in C-PCM against ωB97M-V": {"on_each_member's_sign": {"agree": 6, "disagree": 0}, "on_each_pair's_order": {"agree": 7, "disagree": 0, "too_close_to_tell": 8}, "mean_difference": 1.32, "mean_absolute_difference_as_percent_of_the_mean_size": 3.8, "mean_absolute_difference_in_changes_between_members_as_percent_of_their_mean_size": 36.7}, "CCSD(T) against ωB97M-V": {"on_each_member's_sign": {"agree": 4, "disagree": 0}, "on_each_pair's_order": {"agree": 1, "disagree": 0, "too_close_to_tell": 5}, "mean_difference": 9.77, "mean_absolute_difference_as_percent_of_the_mean_size": 18.0, "mean_absolute_difference_in_changes_between_members_as_percent_of_their_mean_size": 51.2}}}, {"quantity": "the path's highest free energy above the separate reactants at 25 °C, in kJ/mol", "methods_and_checks": ["Each cluster is a free molecule, whose name gives the bond that breaks after a dash, or as atoms 1 and 2 of its SMILES, and one step's rate isn't a film's etch rate. The functionals' values are def2-TZVPD single points by PySCF 2.15.1, in SMD water unless another continuum is named, on B3LYP-D4's structures, which a learned potential proposed, and with B3LYP-D4's vibrations. Any CCSD(T) is Psi4 1.11's DLPNO, with MP2's correction to the basis limit and ωB97M-V's solvation. The separate reactants are the cluster alone, and the etchant with its waters, each at 1 mol/L but for water, which is pure. Every method's barrier is along the path whose top is the lowest found by ωB97M-V, though it may start from a minimum beside that path, and every method's highest free energy is on that same path, which needn't be the lowest by the other methods. These calculations missed their check against measurements. ωB97M-V's barriers are 13 kJ/mol (17%) off on average for molecules in water, and order 49 of 53 clearly different pairs rightly, but its differences are about as far off as the measured ones are large. Against films' etch rates it's 27 kJ/mol (30%) off for Si, Ge and their compounds, and 44 (54%) too low for metals' oxides. It orders only 24 of 35 clear pairs of films rightly, and wrongly makes nitride faster than silica in dilute HF, and Ge slower than Si in H₂O₂.", {"for": ["no further water molecules", "1 further water molecule"], "about": "The continuum alone hydrates a small ion too weakly, so with few waters the separate reactants lie too high, by tens of kJ/mol where there are none, and the levels above them are too low. The barrier can still be much higher, with so little water to carry a proton or hydrate the group that leaves."}, "Water's own path also runs in such a bath, so a barrier above water's doesn't mean that this etchant slows the step."], "members": [{"member": "no further water molecules", "ωB97M-V": 4.8, "PBE0-D3(BJ)": 7.6, "r²SCAN-D4": 0.1, "LC-ωPBE-D3(BJ)": 12.7, "CCSD(T)": 10.7, "ωB97M-V in C-PCM": -20.1}, {"member": "1 further water molecule", "ωB97M-V": 19.4, "PBE0-D3(BJ)": 24.0, "r²SCAN-D4": 18.0, "LC-ωPBE-D3(BJ)": 26.3, "CCSD(T)": 24.2, "ωB97M-V in C-PCM": 5.0}, {"member": "2 further water molecules", "ωB97M-V": 25.0, "PBE0-D3(BJ)": 30.9, "r²SCAN-D4": 25.2, "LC-ωPBE-D3(BJ)": 33.3, "CCSD(T)": 30.3, "ωB97M-V in C-PCM": 17.6}, {"member": "3 further water molecules", "ωB97M-V": 33.7, "PBE0-D3(BJ)": 39.4, "r²SCAN-D4": 33.0, "LC-ωPBE-D3(BJ)": 48.6, "CCSD(T)": 42.9, "ωB97M-V in C-PCM": 32.9}, {"member": "4 further water molecules", "ωB97M-V": 30.2, "PBE0-D3(BJ)": 39.3, "r²SCAN-D4": 40.5, "LC-ωPBE-D3(BJ)": 51.3, "ωB97M-V in C-PCM": 28.1}, {"member": "6 further water molecules", "ωB97M-V": 33.0, "PBE0-D3(BJ)": 38.4, "r²SCAN-D4": 37.4, "LC-ωPBE-D3(BJ)": 49.0, "ωB97M-V in C-PCM": 29.4}], "agreement": {"margin": 4.0, "all methods": {"on_each_member's_sign": {"agree": 5, "disagree": 1}, "on_each_pair's_order": {"agree": 12, "disagree": 1, "too_close_to_tell": 2}}, "PBE0-D3(BJ) against ωB97M-V": {"on_each_member's_sign": {"agree": 6, "disagree": 0}, "on_each_pair's_order": {"agree": 12, "disagree": 0, "too_close_to_tell": 3}, "mean_difference": 5.58, "mean_absolute_difference_as_percent_of_the_mean_size": 22.9, "mean_absolute_difference_in_changes_between_members_as_percent_of_their_mean_size": 18.7}, "r²SCAN-D4 against ωB97M-V": {"on_each_member's_sign": {"agree": 5, "disagree": 0, "too_close_to_tell": 1}, "on_each_pair's_order": {"agree": 12, "disagree": 0, "too_close_to_tell": 3}, "mean_difference": 1.35, "mean_absolute_difference_as_percent_of_the_mean_size": 14.9, "mean_absolute_difference_in_changes_between_members_as_percent_of_their_mean_size": 49.0}, "LC-ωPBE-D3(BJ) against ωB97M-V": {"on_each_member's_sign": {"agree": 6, "disagree": 0}, "on_each_pair's_order": {"agree": 12, "disagree": 0, "too_close_to_tell": 3}, "mean_difference": 12.5, "mean_absolute_difference_as_percent_of_the_mean_size": 51.4, "mean_absolute_difference_in_changes_between_members_as_percent_of_their_mean_size": 53.5}, "ωB97M-V in C-PCM against ωB97M-V": {"on_each_member's_sign": {"agree": 5, "disagree": 1}, "on_each_pair's_order": {"agree": 12, "disagree": 0, "too_close_to_tell": 3}, "mean_difference": -8.87, "mean_absolute_difference_as_percent_of_the_mean_size": 36.4, "mean_absolute_difference_in_changes_between_members_as_percent_of_their_mean_size": 84.6}, "CCSD(T) against ωB97M-V": {"on_each_member's_sign": {"agree": 4, "disagree": 0}, "on_each_pair's_order": {"agree": 6, "disagree": 0}, "mean_difference": 6.3, "mean_absolute_difference_as_percent_of_the_mean_size": 30.4, "mean_absolute_difference_in_changes_between_members_as_percent_of_their_mean_size": 15.0}}}]}